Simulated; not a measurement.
{"property": "binding of a point defect to a dislocation", "host": "Cu", "host_structure": "fcc", "dislocation": "1/2⟨110⟩ 60° dislocation", "burgers_vector": "1/2⟨110⟩, 2.52 Å long", "line": "⟨110⟩", "glide_plane": "{111}", "defect": "interstitial F", "series": ["Interstitials at the 1/2⟨110⟩ 60° dislocation in Cu, by defect", "Interstitial F at the dislocations of Cu, by dislocation", "Interstitial F at the 1/2⟨110⟩ 60° dislocation in fcc elements, by host"], "definition": "The defect's energy in the perfect crystal less that at its best place found at the core, each over the same cell without it, so that a positive value means attraction. The defect is defined by the atoms added and removed, and may take any shape.", "cell": "A periodic cell of 630 atoms, 7.6 Å long along the line, has two straight dislocations of opposite sign. Each lies 22 Å from the nearest other, and the cell was strained to cancel its mean normal stresses across the line, which leaves shear stresses of up to 0.9 GPa. Like dislocations repeat every 38 Å on a glide plane, which makes a split or spread core narrower than a lone one. One dislocation takes the defect.", "method": "Plane-wave PAW DFT in our DFT code, at 0 K, with no vibrations or spin–orbit coupling. Every run has a cutoff of 330 eV (the middle of its fade, and below the program's default for many elements), with our DFT code's larger frozen core for Cu, and Gaussian smearing of 0.25 eV. PBEsol relaxed the structures, at its own lattice. The values in r²SCAN and RPBE are single points on those, scaled to each one's own volume. Each supercell's energy follows our DFT code's search for lower electronic states, magnetic ones included. The reference is a perfect supercell of 243 atoms with the same length along the line. Forces are under 0.02 eV/Å, with the atoms over 10 Å across the line from the defect held, on a 1×1×2 k-mesh that is shifted by a quarter step. Half-shifted meshes of 2×3×8 and 3×3×8 in the two cells, run from the same moments with no new search, change PBEsol's binding by -0.01 eV, which is added to each method's value. They also decide between places within 0.08 eV.", "search": "At the core the learned potential PET-MAD made 72 relaxations, from unlike hollows and other places and from random leaps. DFT relaxed 4 structures: the lowest of those. The perfect crystal was searched likewise, with 2 in DFT.", "known_errors": "This kind of calculation narrowly missed its check against measurements. r²SCAN gave 9 of 13 bindings within a factor of 1.5 (median error 18%), while H in Al, N in Fe, O in Ta and Ag in Al were 36 to 70% too weak. Differences between like cases had 13 of 16 signs right, but a median error of 53%, where 50% was allowed. That covers only the hosts Al, Fe, Ni, Cu, Ag, Ta and W. In a test with embedded-atom potentials, this cell bound a vacancy 15% more strongly in Al and 26% more strongly in Cu than a cell over twice as wide. In 5 DFT repeats, a line at least half as long again changed the binding by 0.015 eV (3%) on average. In 11 random cases, a search twice as wide and from another seed changed none by over 0.03 eV (3%). On nine bindings in Al, Cu, Mo and W, eight of them in smaller cells, r²SCAN in VASP differed by 0.012 eV (2%) on average, and by at most 0.035 eV (9%). On 27 in Al, Nb and Ta it differed by 0.029 eV (4%) on average, and most for Fe, whose moments differed too: by 0.12 eV (14%) in Ta, and by 0.23 eV in Nb, where our DFT code found no binding. In 58 tests of r²SCAN, PBEsol and RPBE on small cells, these settings gave forces within 0.5% of those at 600 eV with the default cores.", "binding_energy_eV": {"PBEsol": 1.13, "r²SCAN": 1.14, "RPBE": 1.0}, "agreement": "All find attraction. They span 0.14 eV, or 13% of their mean size.", "by_place": {"about": "PBEsol's binding at each unlike place that it relaxed, on the relaxations' mesh, plus the finer meshes' change of the best place's binding. So the other rows can be 0.1 eV off.", "columns": ["x from the core's middle (Å)", "y", "the clean site's volume (% over the crystal's)", "nearest atoms", "binding (eV)"], "rows": [[-1.9, 1.4, 3.7, "5 Cu at 1.97–2.42 Å", 1.13], [-4.5, 1.8, 4.3, "5 Cu at 1.96–2.19 Å", 0.99], [2.6, 1.4, 2.7, "5 Cu at 1.98–2.38 Å", 0.95], [4.9, 1.5, 3.1, "4 Cu at 1.97–2.03 Å", 0.86]]}, "structures_in_PBEsol": {"about": "Of the main states. Atoms are given in Å from the guest, with z along the line, and at the core y normal to {111}. The crystal's nearest neighbours are 2.52 Å apart. An interstitial's clean site is the six nearest atoms of the clean cell. A Löwdin charge depends on its basis, and suits only a comparison of the two places.", "clean_core": {"atoms_unlike_the_crystal's_by_common_neighbour_analysis_in_2.52_ang_of_line": {"hcp": 6, "other": 5}}, "at_the_core": {"ang_from_the_core's_middle": 2.4, "side": "away from the extra half-plane (stretched)", "clean_site's_Voronoi_volume_percent_over_the_crystal's": 3.7, "nearest_atoms": "5 Cu at 1.97–2.42 Å", "host_atoms_that_moved_over_0.3_bonds": 0, "Lowdin_charge_e": -0.64, "moment_added_to_the_cell_muB": 0.0, "atoms": ["F 0.00 0.00 0.00", "Cu -1.96 -0.21 0.03", "Cu 1.35 -0.16 1.51", "Cu 1.37 -0.18 -1.49", "Cu 0.21 2.04 0.15", "Cu 0.71 -2.32 -0.07", "Cu -1.55 -0.14 -2.50", "Cu -1.39 -2.30 1.22", "Cu -1.54 -0.14 2.54", "Cu -1.40 -2.29 -1.30", "Cu 0.11 1.86 -2.39", "Cu -2.19 1.94 -1.17", "Cu -2.18 1.94 1.36", "Cu 0.12 1.87 2.64", "Cu 2.52 1.93 -1.07", "Cu 0.66 -2.30 2.45", "Cu 3.43 -0.11 0.06", "Cu 2.52 1.94 1.45", "Cu 0.67 -2.30 -2.56", "Cu 2.77 -2.21 1.18"]}, "in_the_perfect_crystal": {"nearest_atoms": "4 Cu at 1.91–1.93 Å", "host_atoms_that_moved_over_0.3_bonds": 0, "Lowdin_charge_e": -0.63, "moment_added_to_the_cell_muB": 0.0, "atoms": ["F 0.00 0.00 0.00", "Cu -1.77 -0.71 0.02", "Cu 0.09 1.91 0.01", "Cu 1.01 -0.70 -1.48", "Cu 1.00 -0.69 1.49", "Cu -2.14 1.52 -1.26", "Cu -2.14 1.52 1.28", "Cu -1.40 -0.56 -2.52", "Cu 0.07 1.52 -2.52", "Cu -1.40 -0.56 2.54", "Cu 0.07 1.52 2.53", "Cu -0.66 -2.64 -1.26", "Cu -0.67 -2.64 1.28", "Cu 2.28 1.52 -1.26", "Cu 2.28 1.52 1.27", "Cu 1.55 -2.66 0.01", "Cu 3.04 -0.56 0.01"]}}, "run_times": ["PBEsol relaxation of the host alone in the dipole's cell, with a search for lower electronic states, in our DFT code (630 atoms): 127 s on one H100.", "a search of a defect's sites and shapes, with the learned potential PET-MAD, 2 runs (243 to 630 atoms): 368 to 644 s each on 16 vCPUs (AMD EPYC).", "PBEsol relaxation of the defect in the dipole's cell, with a search for lower electronic states, in our DFT code, 3 runs (631 atoms): 109 to 113 s each on one H200.", "PBEsol relaxation of the defect in the dipole's cell, with a search for lower electronic states, in our DFT code (631 atoms): 121 s on one H100.", "PBEsol single point of the host alone in the dipole's cell, on a finer mesh, in our DFT code (630 atoms): 132 s on one H100.", "PBEsol single point of the defect in the dipole's cell, on a finer mesh, in our DFT code (631 atoms): 93 s on one H200.", "r²SCAN single point of the defect in the dipole's cell, with a search for lower electronic states, in our DFT code (631 atoms): 175 s on one H200.", "r²SCAN single point of the host alone in the dipole's cell, with a search for lower electronic states, in our DFT code (630 atoms): 168 s on one H200.", "RPBE single point of the defect in the dipole's cell, with a search for lower electronic states, in our DFT code (631 atoms): 104 s on one H200.", "RPBE single point of the host alone in the dipole's cell, with a search for lower electronic states, in our DFT code (630 atoms): 108 s on one H200.", "PBEsol relaxation of the host alone in the perfect supercell, with a search for lower electronic states, in our DFT code (243 atoms): 452 s on 16 vCPUs (AMD EPYC).", "PBEsol relaxation of the defect in the perfect supercell, with a search for lower electronic states, in our DFT code, 2 runs (244 atoms): 631 to 638 s each on 16 vCPUs (AMD EPYC).", "PBEsol single point of the host alone in the perfect supercell, on a finer mesh, in our DFT code (243 atoms): 25 s on one H100.", "PBEsol single point of the defect in the perfect supercell, on a finer mesh, in our DFT code, 2 runs (244 atoms): 22 to 24 s each on one H100.", "r²SCAN single point of the defect in the perfect supercell, with a search for lower electronic states, in our DFT code (244 atoms): 1,030 s on 16 vCPUs (AMD EPYC).", "r²SCAN single point of the host alone in the perfect supercell, with a search for lower electronic states, in our DFT code (243 atoms): 711 s on 16 vCPUs (AMD EPYC).", "RPBE single point of the defect in the perfect supercell, with a search for lower electronic states, in our DFT code (244 atoms): 642 s on 16 vCPUs (AMD EPYC).", "RPBE single point of the host alone in the perfect supercell, with a search for lower electronic states, in our DFT code (243 atoms): 420 s on 16 vCPUs (AMD EPYC)."]}